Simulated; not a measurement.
{"material": "amorphous Ge₂₁Si₁₅Te₆₄", "family": "chalcogenide glasses", "design": {"Ge": 21, "As": 0, "Sb": 0, "Si": 15, "Ga": 0, "chalcogens": {"Te": 100}}, "nominal_atomic_percent": {"Ge": 21, "Si": 15, "Te": 64.0}, "method": "One small cell of this glass, which a learned potential quenched from the melt. r²SCAN-D3 in the DFT code relaxed the atoms without spin, in a cell whose volume the potential had set, and HSE06 was run on the result. A gap lies between a cell's highest filled and lowest empty levels at Γ. The gap without tail states leaves about four orbitals per hundred atoms out of each band. The formation energy is from the elements' crystals, with no correction. The quench is many orders of magnitude faster than any real melt's, and the glass has no hydrogen or pores, so a deposited film may be denser or lighter. This composition may crystallise or unmix when it is really melted. In tests r²SCAN-D3 lowered the potential's resting cells by 20 to 75 meV/atom, so the potential's structures are approximate.", "check_against_measurements": "None of these values has been checked against measurements.", "atoms_in_the_cell": {"Ge": 17, "Si": 12, "Te": 52}, "shows_crystalline_order": false, "formation_energy_ev_per_atom": 0.051, "r2scan_gap_ev": 0.354, "r2scan_gap_without_tail_states_ev": 1.048, "hse06_gap_ev": 0.623, "hse06_gap_without_tail_states_ev": 1.402, "relaxation": {"converged": true, "steps": 13, "energy_change_ev": -1.366, "largest_force_left_ev_per_angstrom": 0.052}, "structure_from_the_learned_potential": {"cubic_cell_side_angstrom": 14.15, "positions_angstrom": {"Ge": [[1.064, 13.634, 9.105], [3.56, 9.353, 0.499], [12.438, 0.223, 1.741], [12.263, 13.977, 5.585], [6.52, 12.842, 1.076], [7.485, 5.477, 6.067], [3.297, 9.028, 10.73], [11.621, 4.812, 12.512], [0.837, 3.059, 11.514], [6.668, 2.699, 12.25], [0.793, 6.432, 0.063], [1.788, 12.289, 1.749], [3.206, 6.552, 5.363], [4.068, 0.539, 6.569], [13.194, 9.961, 4.611], [3.436, 14.043, 2.757], [11.129, 13.524, 9.599]], "Si": [[13.829, 9.015, 2.497], [12.804, 6.64, 6.432], [13.994, 11.789, 10.087], [6.983, 0.847, 4.208], [7.586, 2.153, 9.116], [13.443, 4.692, 8.975], [11.295, 7.056, 4.674], [7.542, 9.373, 14.107], [8.24, 0.699, 6.211], [5.97, 8.179, 7.648], [8.09, 6.332, 13.129], [3.751, 3.339, 4.489]], "Te": [[8.919, 11.946, 10.22], [13.004, 7.01, 12.475], [1.568, 5.047, 9.967], [2.196, 9.004, 2.746], [12.285, 11.268, 8.232], [8.184, 7.115, 8.126], [6.741, 8.196, 12.024], [6.058, 10.632, 8.101], [12.805, 6.7, 2.597], [3.249, 7.363, 12.956], [11.102, 1.318, 13.909], [11.36, 11.988, 1.994], [5.286, 13.118, 4.527], [5.408, 0.49, 13.192], [5.737, 3.635, 9.949], [11.97, 6.765, 8.81], [9.354, 7.744, 0.666], [5.841, 9.417, 1.806], [2.927, 5.193, 3.025], [12.406, 2.96, 10.622], [12.118, 1.754, 3.82], [3.798, 4.335, 6.792], [6.259, 3.244, 3.903], [10.356, 9.716, 9.656], [13.331, 0.879, 7.822], [9.476, 5.562, 11.211], [9.833, 12.91, 5.927], [2.236, 0.889, 10.967], [8.882, 1.63, 11.229], [9.456, 5.477, 4.171], [0.462, 8.39, 6.214], [13.098, 10.404, 0.521], [6.664, 0.002, 8.123], [0.691, 9.515, 10.62], [2.763, 12.55, 7.507], [4.879, 11.107, 10.669], [8.35, 0.382, 2.172], [4.017, 7.24, 8.91], [1.037, 3.764, 14.021], [5.776, 7.634, 5.153], [4.275, 1.861, 1.144], [10.65, 9.444, 5.057], [13.572, 4.242, 6.466], [8.329, 11.684, 13.565], [2.07, 1.41, 4.505], [0.063, 12.363, 4.757], [6.711, 4.514, 0.02], [11.038, 3.887, 0.755], [12.571, 12.895, 11.818], [9.157, 2.851, 7.234], [3.133, 11.673, 13.612], [0.635, 0.301, 0.677]]}}, "structure_relaxed_by_dft": {"cubic_cell_side_angstrom": 14.15, "positions_angstrom": {"Ge": [[0.976, 13.613, 8.963], [3.429, 9.461, 0.586], [12.334, 0.291, 1.803], [12.183, 14.127, 5.642], [6.587, 12.641, 1.2], [7.275, 5.511, 5.924], [3.268, 9.087, 10.723], [11.799, 4.905, 12.405], [0.944, 3.058, 11.443], [6.99, 2.529, 12.465], [0.881, 6.585, 14.104], [1.415, 12.207, 1.749], [3.127, 6.468, 5.662], [3.912, 0.704, 6.489], [12.963, 9.972, 4.547], [3.304, 13.975, 2.611], [10.814, 13.392, 9.632]], "Si": [[13.764, 9.066, 2.471], [12.815, 6.664, 6.294], [13.927, 11.875, 10.139], [7.081, 0.764, 4.302], [7.642, 2.188, 9.216], [13.497, 4.809, 8.865], [11.243, 6.987, 4.572], [7.477, 9.247, 13.963], [8.286, 0.789, 6.339], [6.001, 8.134, 7.766], [8.24, 6.255, 13.004], [3.982, 3.472, 4.469]], "Te": [[8.711, 11.785, 10.058], [13.046, 7.133, 12.403], [1.602, 5.051, 9.919], [2.147, 8.933, 2.842], [12.142, 11.056, 8.486], [8.211, 7.034, 8.006], [6.854, 8.034, 11.831], [5.638, 10.595, 7.979], [12.848, 6.709, 2.564], [3.277, 7.501, 12.949], [10.936, 1.41, 14.01], [11.205, 12.07, 1.891], [5.239, 13.218, 4.664], [5.708, 0.317, 13.263], [5.925, 3.639, 10.342], [11.957, 6.788, 8.685], [9.346, 7.72, 0.58], [5.779, 9.227, 1.703], [3.237, 5.41, 3.127], [12.536, 2.997, 10.56], [11.895, 1.87, 3.852], [4.024, 4.119, 6.872], [6.306, 3.029, 3.551], [10.444, 9.647, 10.246], [13.308, 1.018, 7.824], [9.654, 5.511, 11.081], [9.908, 12.998, 6.298], [2.274, 0.887, 10.762], [9.034, 1.45, 11.188], [9.451, 5.356, 4.163], [0.388, 8.525, 6.091], [13.086, 10.521, 0.504], [6.637, 0.129, 8.158], [0.699, 9.533, 10.477], [2.753, 12.61, 7.429], [5.02, 11.026, 10.64], [8.501, 14.116, 2.411], [4.023, 7.198, 9.046], [1.337, 3.979, 13.84], [5.557, 7.817, 5.301], [3.872, 1.635, 0.678], [10.454, 9.357, 4.873], [13.752, 4.299, 6.393], [8.357, 11.555, 13.688], [2.222, 1.609, 4.294], [13.98, 12.282, 5.184], [7.186, 4.345, 0.159], [11.401, 3.994, 0.645], [12.579, 13.112, 11.826], [9.071, 3.039, 7.295], [2.892, 11.735, 13.669], [0.571, 0.417, 0.832]]}}, "run_times": ["a learned potential's quench at 0.5 K/ps in LAMMPS, 4 melts to a run, 4 runs (400 atoms): 3,989 to 4,137 s each on 4 vCPUs (Intel Xeon).", "a learned potential's quench of 6 small cells in LAMMPS (80 atoms): 245 s on 4 vCPUs (AMD EPYC).", "r²SCAN-D3 relaxation, 6 runs (80 to 81 atoms): 161 to 394 s each on 16 vCPUs (AMD EPYC, Intel Xeon).", "r²SCAN-D3 single point, 6 runs (80 to 81 atoms): 10 to 18 s each on 16 vCPUs (AMD EPYC, Intel Xeon).", "HSE06 single point, 6 runs (80 to 81 atoms): 30 to 99 s each on 16 vCPUs (AMD EPYC, Intel Xeon)."]}